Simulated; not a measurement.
{"material": "Pm-3m TmTl(111) on Fm-3m BaS(100)", "family": "metals on semiconductors and insulators", "design": {"substrate": "BaS", "film": "TmTl", "fit": 1}, "method": "One abrupt interface between two stoichiometric slabs in vacuum, at 0 K, with the film strained to the substrate. Indices are on the axes of each space group's standard setting. Each crystal was relaxed beforehand in r²SCAN+rVV10 in VASP. The learned potential PET-MAD ranked its faces and endings, and with D3 chose the arrangement, and but for magnetic metals and some other magnets set the film's thinning and inner displacements and each slab's far face, which DFT holds as they are. r²SCAN+rVV10 in our DFT code (PAW, 480 eV, dipole correction) relaxed up to 6 Å on each side of the interface, and the same atoms of each slab alone, for up to three pairs of endings. The values are those of the pair with the highest work of separation less the cost of its two cuts, which is the potential's less what the bare slabs gain in DFT. Band edges are those of the unstrained bulk crystals in HSE06, plus any spin–orbit shift from r²SCAN in VASP, lined up by the atoms' potentials in each slab's middle, and followed to the interface along any field there.", "check_against_measurements": {"summary": "The barriers were compared with published measurements on 249 pairs, whatever face was measured and with a pair's two barriers related by its measured gap, and were 0.45 eV off for electrons and 0.53 for holes (root mean square), with the largest misses on wide gaps. Their differences between two substrates under one metal beat predicting none, though for electrons only narrowly without the gaps of over 5 eV, but those between two metals on one substrate didn't: they were 0.44 eV off against 0.38, though 70% of those measured at 0.2 eV or more had the right sign. The works were compared with those of 62 pairs, mostly from liquid drops on ceramics or glass and then raised by 28% (the median by which the solid metals' calculated surface energies exceed their liquids' measured surface tensions), and were 0.76 J/m² too high on average, most of all on nitrides, SiC and diamond, and their differences were worse than predicting none (1.04 against 0.54 J/m²). The dipole is unchecked. Where two metals' barriers were calculated to differ by 0.65 eV or more, the measured difference was typically a third of that, so a ranking of metals is the calculation's, and may not hold in real contacts. The 25 electron barriers that were calculated at 0.6 eV or less, with 1.5 eV or more for holes, were 0.5 eV too low on average. About a fifth of the library was added after this comparison: most of its magnets, ordered alloys and semimetals, every crystal of over 24 atoms, and those with Pr, Nd or a noble gas. Eleven electron barriers with those metals, seven of them Cr's, were then 0.77 eV off, or 0.43 without Cr on BN, which was 2.2 eV too low. Three more were stopped unfinished.", "properties": {"electron barrier": {"bar": "missed, with an error in a change of substrate of 0.63 eV, against a bar of 0.40 and 1.31 for predicting no change", "least_change_taken_as_resolved": "0.65 eV"}, "hole barrier": {"bar": "missed, with an error in a change of substrate of 0.80 eV, against a bar of 0.40 and 1.71 for predicting no change", "least_change_taken_as_resolved": "0.8 eV"}}, "failed": {"a barrier's change between two metals on one substrate": "an error of 0.44 eV, against a bar of 0.40 and 0.38 for predicting no change", "work of separation": "an error in a change of 1.04 J/m², against a bar of 0.45 and 0.54 for predicting no change"}}, "known_limit": "Against measurements of liquid metals on crystals with a gap, this method's works of separation did worse than predicting no change. They are those of ideal, clean faces, and can be many times the measured ones, above all on diamond, SiC and nitrides. Where our DFT code holds a lanthanide's 4f shell in the core, it uses pslibrary's PAW files with an added f projector. That projector was set by agreement with VASP, so a repeat in VASP isn't wholly independent. Our DFT code often warns that a k-mesh, which is shifted off Γ, lacks the crystal's symmetry. For 107 bulk crystals with that warning, the HSE06 gaps were within 0.1 eV of VASP's. Its effect on the slabs is untested.", "warnings": ["The 4f electrons of Tm are held in the core, as for a trivalent atom, by pslibrary's PAW files with an added f projector that was set by agreement with VASP.", "Nothing tests how far the two crystals would react in time, or whether this interface could be grown. Other faces, endings or oxygen contents can give very different values."], "caution": "Some of these results are doubtful; see the notes after them.", "substrate": {"formula": "BaS", "space_group": "Fm-3m", "lattice_lengths_A": [6.388, 6.388, 6.388], "face": "(100)", "cells_in_the_ending": 1, "outer_planes_before_relaxing": "BaS, BaS at 3.2 Å", "on_the_relaxed_bare_face": "each element's outermost atom lies at a depth of 0.0 Å for Ba and 0.0 Å for S", "hse06_gap_eV": 3.07, "r2scan_rvv10_gap_without_spin_orbit_coupling_eV": 2.5, "spin_orbit_coupling_included": true, "bare_ionisation_energy_eV": 4.93, "bare_electron_affinity_eV": 1.86}, "film": {"formula": "TmTl", "space_group": "Pm-3m", "lattice_lengths_A": [3.707, 3.707, 3.707], "face": "(111)", "cells_in_the_ending": 1, "outer_planes_before_relaxing": "Tm, Tl at 1.1 Å, Tm at 2.1 Å", "on_the_relaxed_bare_face": "each element's outermost atom lies at a depth of 0.0 Å for Tm and 0.4 Å for Tl", "note": "The lattice lengths are the unstrained crystal's, and the bare levels the strained film's.", "bare_work_function_eV": 3.1}, "fit": "5 cells of TmTl(111) on 6 of BaS(100), with [1-21] along [011], in 122.4 Å² and 132 atoms; the film is strained by +3.4% and −0.5% in the plane and −0.8% along its normal", "values": {"electron_barrier_eV": 0.17, "hole_barrier_eV": 2.9, "work_of_separation_J_per_m2": 1.08, "shortest_distance_across_A": 2.67, "interface_dipole_eV": 1.07}, "standard_errors": {"electron_barrier_eV": 0.2, "hole_barrier_eV": 0.2, "interface_dipole_eV": 0.2}, "definitions": {"electron_barrier_eV": "The substrate's conduction edge less the Fermi level.", "hole_barrier_eV": "The Fermi level less the substrate's valence edge.", "work_of_separation_J_per_m2": "The energy to part the interface into two relaxed slabs, with the film still strained.", "shortest_distance_across_A": "The shortest distance between an atom of the substrate and one of the film.", "interface_dipole_eV": "How far joining raises the film's levels against the substrate's, from where a common vacuum level puts them.", "standard_errors": "Rough allowances for tied endings, a field in a slab, charge in r²SCAN's bands or a semimetal's gap on the k-mesh. They aren't statistical, and leave out the method's own error."}, "search": ["the learned potential PET-MAD, with D3's dispersion, relaxed 32 placings of 2 pairs of endings, and has a work of separation of 1.08 J/m² for this one", "BaS ends, before relaxing and in one cell of its face, in BaS, BaS at 3.2 Å", "TmTl ends, before relaxing and in one cell of its face, in Tm, Tl at 1.1 Å, Tm at 2.1 Å", "the potential has no spin, and was given Y in place of Tm"], "other_endings": ["in the same DFT with TmTl ending in Tl, Tm at 1.1 Å, Tl at 2.1 Å, which ranks 0.35 J/m² behind: electron barrier 0.34 eV, hole barrier 2.72 eV, dipole +1.98 eV and work of separation 0.72 J/m², with a bare work function of 4.18 eV for TmTl and Tm–S nearest across (its joined cell's furthest atom, of Tm, moved 1.07 Å)"], "bonding": "shortest distance across 2.67 Å (Tm–S, the film's atom first); contacts within 1.17 times their covalent radii and 0.7 Å of both atoms' shortest: Tm–S 4.1 per nm² at 2.67–2.72 Å, Tl–Ba 4.9 per nm² at 3.60–3.88 Å", "structure": {"cell_A": [[-9.034, 0.0, 0.0], [-4.517, -13.551, 0.0], [0.0, 0.0, 44.8]], "symbols": "Ba S Ba S Ba S Ba S Ba S Ba S Ba S Ba S Ba S Ba S Ba S Ba S Ba S Ba S Ba S Ba S Ba S Ba S Ba S Ba S Ba S Ba S Ba S Ba S Ba S Ba S Ba S Ba S Ba S Ba S Ba S Ba S Ba S Ba S Ba S Ba S Tl Tm Tl Tm Tl Tm Tl Tm Tl Tm Tl Tm Tl Tm Tl Tm Tl Tm Tl Tm Tl Tm Tl Tm Tl Tm Tl Tm Tl Tm Tl Tm Tl Tm Tl Tm Tl Tm Tl Tm Tl Tm Tl Tm Tl Tm Tl Tm Tl Tm Tl Tm Tl Tm Tl Tm Tl Tm Tl Tm", "substrate_atoms": 72, "positions_from_the_learned_potential_A": [[-6.77, -6.78, 7.22], [-9.03, -9.03, 7.23], [-9.03, -9.03, 10.36], [-6.77, -6.77, 10.35], [-6.78, -6.78, 13.57], [-9.03, -9.03, 13.57], [-9.03, -9.03, 16.76], [-6.78, -6.78, 16.76], [-6.77, -6.76, 19.93], [-9.01, -9.02, 19.94], [-8.98, -9.12, 23.03], [-6.78, -6.67, 23.23], [-6.77, -2.26, 7.22], [-9.03, -4.51, 7.23], [-9.03, -4.51, 10.36], [-6.77, -2.25, 10.35], [-6.78, -2.26, 13.57], [-9.03, -4.52, 13.57], [-9.03, -4.52, 16.76], [-6.78, -2.26, 16.76], [-6.78, -2.24, 19.96], [-9.03, -4.52, 20.03], [-9.04, -4.52, 23.18], [-6.76, -2.04, 23.25], [-11.29, -6.78, 7.22], [-4.51, -9.03, 7.23], [-4.51, -9.03, 10.36], [-2.26, -6.77, 10.35], [-2.26, -6.78, 13.57], [-4.52, -9.03, 13.57], [-4.52, -9.03, 16.76], [-2.26, -6.78, 16.76], [-11.3, -6.81, 19.96], [-4.55, -9.03, 19.99], [-4.57, -9.12, 23.15], [-11.27, -7.01, 23.25], [-2.26, -2.26, 7.22], [-4.51, -4.51, 7.23], [-4.51, -4.51, 10.36], [-2.26, -2.25, 10.35], [-2.26, -2.26, 13.57], [-4.52, -4.52, 13.57], [-4.52, -4.52, 16.76], [-2.26, -2.26, 16.76], [-2.25, -2.28, 19.93], [-4.52, -4.52, 20.03], [-4.52, -4.52, 23.18], [-2.26, -2.36, 23.23], [-6.77, -11.29, 7.22], [-9.03, -13.55, 7.23], [-9.03, -13.55, 10.36], [-6.77, -11.29, 10.35], [-6.78, -11.29, 13.57], [-4.52, 0.0, 13.57], [-4.52, 0.0, 16.76], [-6.78, -11.29, 16.76], [-6.77, -11.3, 19.88], [-4.49, -0.01, 19.94], [-8.99, -13.48, 23.04], [-6.79, -11.3, 23.16], [-11.29, -11.29, 7.22], [-13.55, -13.55, 7.23], [-13.55, -13.55, 10.36], [-11.29, -11.29, 10.35], [-11.29, -11.29, 13.57], [0.0, 0.0, 13.57], [0.0, 0.0, 16.76], [-11.29, -11.29, 16.76], [-11.3, -11.3, 19.92], [-0.03, -0.02, 19.99], [-4.57, -13.48, 23.15], [-11.28, -11.29, 23.02], [-4.87, -8.6, 37.58], [-12.44, -11.31, 36.62], [-10.97, -8.6, 35.74], [-4.96, -8.61, 34.41], [-12.49, -11.31, 33.36], [-11.02, -8.6, 32.24], [-5.0, -8.6, 31.18], [-12.6, -11.32, 30.07], [-11.15, -8.62, 29.02], [-5.06, -8.69, 27.79], [-12.76, -11.31, 26.33], [-11.23, -8.13, 25.77], [-9.39, -11.31, 37.58], [-3.41, -0.47, 36.62], [-6.45, -11.31, 35.74], [-9.47, -11.32, 34.41], [-3.46, -0.47, 33.36], [-6.51, -11.32, 32.24], [-9.52, -11.32, 31.18], [-3.54, -0.44, 30.03], [-6.6, -11.31, 29.0], [-9.87, -11.31, 27.77], [-3.8, -0.36, 26.63], [-6.83, -11.31, 25.85], [-4.87, -3.18, 37.58], [-3.41, -5.89, 36.62], [-1.94, -3.18, 35.74], [-4.96, -3.19, 34.41], [-3.46, -5.89, 33.36], [-1.99, -3.18, 32.24], [-5.0, -3.18, 31.18], [-3.56, -5.89, 30.08], [-2.08, -3.11, 29.04], [-5.21, -3.2, 27.95], [-3.77, -5.68, 26.63], [-2.26, -2.86, 25.89], [-0.35, -0.47, 37.58], [-7.93, -3.18, 36.62], [-6.45, -0.47, 35.74], [-0.44, -0.48, 34.41], [-7.97, -3.18, 33.36], [-6.51, -0.47, 32.24], [-0.48, -0.47, 31.18], [-8.08, -3.19, 30.07], [-6.62, -0.46, 29.02], [-0.55, -0.38, 27.79], [-8.29, -3.39, 26.64], [-6.71, -0.94, 25.79], [-9.39, -5.89, 37.58], [-7.93, -8.6, 36.62], [-6.45, -5.89, 35.74], [-9.47, -5.9, 34.41], [-7.97, -8.6, 33.36], [-6.51, -5.89, 32.24], [-9.52, -5.89, 31.18], [-8.06, -8.64, 30.03], [-6.59, -5.98, 29.04], [-9.73, -5.9, 27.95], [-8.32, -8.71, 26.61], [-6.77, -6.2, 25.89]], "relaxed_positions_A": [[-6.77, -6.78, 7.22], [-9.03, -9.03, 7.23], [-9.03, -9.03, 10.36], [-6.77, -6.77, 10.35], [-6.78, -6.78, 13.57], [-9.03, -9.03, 13.57], [-9.03, -9.03, 16.76], [-6.78, -6.78, 16.76], [-6.77, -6.75, 19.96], [-9.0, -9.02, 19.93], [-8.99, -9.11, 23.04], [-6.76, -6.67, 23.24], [-6.77, -2.26, 7.22], [-9.03, -4.51, 7.23], [-9.03, -4.51, 10.36], [-6.77, -2.25, 10.35], [-6.78, -2.26, 13.57], [-9.03, -4.52, 13.57], [-9.03, -4.52, 16.76], [-6.78, -2.26, 16.76], [-6.78, -2.24, 20.0], [-9.03, -4.52, 20.03], [-9.05, -4.55, 23.24], [-6.74, -2.04, 23.25], [-11.29, -6.78, 7.22], [-4.51, -9.03, 7.23], [-4.51, -9.03, 10.36], [-2.26, -6.77, 10.35], [-2.26, -6.78, 13.57], [-4.52, -9.03, 13.57], [-4.52, -9.03, 16.76], [-2.26, -6.78, 16.76], [-11.3, -6.8, 20.0], [-4.55, -9.02, 19.98], [-4.57, -9.1, 23.18], [-11.26, -7.01, 23.25], [-2.26, -2.26, 7.22], [-4.51, -4.51, 7.23], [-4.51, -4.51, 10.36], [-2.26, -2.25, 10.35], [-2.26, -2.26, 13.57], [-4.52, -4.52, 13.57], [-4.52, -4.52, 16.76], [-2.26, -2.26, 16.76], [-2.25, -2.28, 19.97], [-4.51, -4.52, 20.03], [-4.53, -4.49, 23.24], [-2.25, -2.37, 23.24], [-6.77, -11.29, 7.22], [-9.03, -13.55, 7.23], [-9.03, -13.55, 10.36], [-6.77, -11.29, 10.35], [-6.78, -11.29, 13.57], [-4.52, 0.0, 13.57], [-4.52, 0.0, 16.76], [-6.78, -11.29, 16.76], [-6.76, -11.3, 19.9], [-4.48, -0.02, 19.93], [-8.99, -13.48, 23.05], [-6.79, -11.3, 23.17], [-11.29, -11.29, 7.22], [-13.55, -13.55, 7.23], [-13.55, -13.55, 10.36], [-11.29, -11.29, 10.35], [-11.29, -11.29, 13.57], [0.0, 0.0, 13.57], [0.0, 0.0, 16.76], [-11.29, -11.29, 16.76], [-11.31, -11.29, 19.93], [-0.03, -0.02, 19.98], [-4.57, -13.5, 23.18], [-11.29, -11.29, 22.95], [-4.92, -8.61, 37.42], [-12.49, -11.32, 36.47], [-11.02, -8.61, 35.59], [-5.01, -8.61, 34.25], [-12.54, -11.32, 33.2], [-11.07, -8.61, 32.09], [-5.05, -8.61, 31.02], [-12.64, -11.32, 30.01], [-11.15, -8.62, 28.9], [-5.05, -8.74, 27.73], [-12.71, -11.3, 26.25], [-11.21, -8.03, 25.77], [-9.44, -11.32, 37.42], [-3.46, -0.48, 36.47], [-6.5, -11.32, 35.59], [-9.52, -11.32, 34.25], [-3.51, -0.48, 33.2], [-6.56, -11.32, 32.09], [-9.57, -11.32, 31.02], [-3.58, -0.44, 29.92], [-6.66, -11.31, 28.93], [-9.91, -11.3, 27.69], [-3.79, -0.32, 26.56], [-6.8, -11.3, 25.84], [-4.92, -3.19, 37.42], [-3.46, -5.9, 36.47], [-1.99, -3.19, 35.59], [-5.01, -3.19, 34.25], [-3.51, -5.9, 33.2], [-2.04, -3.19, 32.09], [-5.05, -3.19, 31.02], [-3.61, -5.91, 29.96], [-2.1, -3.1, 28.96], [-5.2, -3.21, 27.88], [-3.72, -5.61, 26.57], [-2.2, -2.79, 25.89], [-0.4, -0.48, 37.42], [-7.98, -3.19, 36.47], [-6.5, -0.48, 35.59], [-0.49, -0.48, 34.25], [-8.02, -3.19, 33.2], [-6.56, -0.48, 32.09], [-0.53, -0.48, 31.02], [-8.13, -3.17, 29.97], [-6.63, -0.44, 28.91], [-0.53, -0.31, 27.72], [-8.24, -3.45, 26.58], [-6.69, -1.03, 25.78], [-9.44, -5.9, 37.42], [-7.98, -8.61, 36.47], [-6.5, -5.9, 35.59], [-9.52, -5.9, 34.25], [-8.02, -8.61, 33.2], [-6.56, -5.9, 32.09], [-9.57, -5.9, 31.02], [-8.11, -8.65, 29.92], [-6.62, -5.97, 28.95], [-9.72, -5.86, 27.87], [-8.3, -8.72, 26.56], [-6.71, -6.26, 25.88]], "largest_force_eV_per_A": 0.029}, "notes_on_the_results": {"warnings": ["The Fermi level has reached r²SCAN's own conduction band, whose carriers hold it back, so the barriers are less sure. The edges are read just behind the relaxed atoms."]}, "run_times": ["structure search with the learned potential PET-MAD and D3 (132 atoms): 158 s on 16 vCPUs (AMD EPYC).", "r²SCAN+rVV10 potentials and edges of a bulk crystal in our DFT code (2 atoms): 5 s on 16 vCPUs (AMD EPYC).", "HSE06 band edges of a bulk crystal in our DFT code (2 atoms): 8 s on 16 vCPUs (AMD EPYC).", "r²SCAN+rVV10 relaxation of a slab in our DFT code, 5 runs (60 to 132 atoms): 67 to 568 s each on 16 vCPUs (AMD EPYC, Intel Xeon).", "r²SCAN+rVV10 single point of a slab in our DFT code, 2 runs (132 atoms): 154 to 333 s each on 60 vCPUs (AMD EPYC, Intel Xeon).", "r²SCAN+rVV10 single point of a slab in our DFT code, 3 runs (60 to 72 atoms): 76 to 230 s each on 16 vCPUs (AMD EPYC, Intel Xeon)."]}